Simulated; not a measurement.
{"formula": "RbBeInF6", "space_group": "P2_1/m", "property": "Bader charges", "method": {"name": "r²SCAN, with Bader's analysis of the density", "program": "our DFT code", "known_error": "In our tests on over 100 crystals, our DFT code's and VASP's mean charges of an element differed by 0.01 e in the median, and by about 0.3 e at most, in perchlorates, where our DFT code's match a calculation with all the electrons."}, "notes": ["Sites are numbered by element in the order of the structure's list, and are given only where an element's atoms differ by 0.05 e or more.", "A Bader charge is not an oxidation state: in a salt it's usually smaller, and in an alloy it also counts how the atoms share the space.", "Our own script averages the atoms' charges, and gives any maximum of the density on a bond between two like atoms of a non-metal or metalloid to those atoms.", "The remaining notes are on the crystal's structure and ground state.", "The gap of a halide in r²SCAN is typically 25 to 35% too narrow, by our tests."], "structure": {"cell": {"a": 6.433, "b": 5.632, "c": 6.956, "beta": 114.25}, "sites": [["Rb", "2e", 0.0793, 0.25, 0.2137], ["Be", "2e", 0.7652, 0.25, 0.5345], ["In", "2e", 0.3955, 0.25, 0.8251], ["F", "2e", 0.5664, 0.25, 0.6016], ["F", "2e", 0.9945, 0.25, 0.7335], ["F", "4f", 0.241, 0.5277, 0.6021], ["F", "4f", 0.3279, 0.0006, 0.032]], "relaxed_in": "r²SCAN", "starting_structure": "a guess, made by putting other elements into another crystal's structure, and relaxing or resizing it with learned potentials"}, "values": {"mean_charges_e": {"Rb": 0.92, "Be": 1.78, "In": 2.26, "F": -0.83}, "charges_of_unlike_sites_e": {"F1": -0.86, "F2": -0.87, "F3": -0.85, "F4": -0.77}, "mean_basin_volumes_Å3": {"Rb": 22.8, "Be": 1.3, "In": 10.5, "F": 13.4}}, "ground_state": {"method": "r²SCAN", "program": "our DFT code", "energy_above_hull_meV_per_atom": 2, "magnetic_order": "none"}, "run_times": {"this_property": ["Our DFT code, r²SCAN single point with Bader charges (18 atoms, 180 k-points): 8 s on 16 vCPUs (Intel Xeon)."]}}